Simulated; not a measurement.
{"property": "nucleation of a metal on a surface: a small cluster, flat against heaped", "metal": "Al", "atoms": 2, "substrate": "hydroxylated α-Al₂O₃(0001), with 15.3 bridging OH per nm²", "series": ["Al clusters on hydroxylated α-Al₂O₃(0001), with 15.3 bridging OH per nm², by the number of atoms", "Clusters of 2 atoms on hydroxylated α-Al₂O₃(0001), with 15.3 bridging OH per nm², by the metal", "Clusters of 2 Al atoms, by the substrate"], "slab": "The slab was cut from the bulk crystal, with 4 Al–O₃–Al layers, of which the lowest is held. Each outer Al was replaced by three H. Its back is bare and relaxed. Its cell has 154 atoms.", "method": "Plane-wave PAW DFT, with a dipole correction, a 2×2 k-mesh and 0.03 eV of Gaussian smearing, from which the energies are extrapolated to none. r²SCAN+rVV10 (cutoff 570 eV) chose the structures. PBEsol (510 eV) and rev-vdW-DF2 (510 eV) relaxed those again wherever they give a value, with no wider search. All are on r²SCAN+rVV10's lattice. HSE06+D3(BJ) (510 eV) gives single points on r²SCAN+rVV10's structures. In the DFT code each final energy had a search for lower electronic states with collinear spins, which doesn't try every magnetic order. There is no spin–orbit, zero-point or thermal term, and no vibrations were calculated. The free atom is in each method's lowest state, which needn't be the real atom's.", "search": "The learned potentials PET-MAD-S v1.6.0 and PET-OMat-S v1.0.0 (with D3) and a third one relaxed 350 random, grown and altered starts, and any that split or came within 4.3 Å of its periodic image was dropped. r²SCAN+rVV10 at 450 eV on a 1×1 k-mesh shifted off Γ began to relax 17 of their low structures, and went on with 8, of which 3 had the full settings. A potential also chose some of the relaxations' steps, but every structure here ends on DFT's own forces (at most 0.06 eV/Å, or 0.08 in the other relaxed methods). In PBEsol the lone adatom is a lower one, at another site or spin than the one that is printed, from a separate search for its diffusion in the same cell. The clusters had no such search, so that is left out of the agreement on the binding's sign.", "definitions": "A cluster is heaped if an atom sits on top of others, or stands over 1.2 Å above one and clearly further from the slab, so an upright one counts. Any other is called flat, and can be tilted, puckered or even three-dimensional. Either may be a saddle. One under which a bond of the slab has parted counts apart, as reacted. Reactions, alloying and defects weren't searched for. But for their difference, the energies are of the lower of flat and heaped, and a positive binding is a gain.", "known_errors": "This method missed our own marks against measurements. In r²SCAN+rVV10, dimers' binding on metals had a median error of 47% (0.09 eV; always guessing the measured median gives 34%), too strong in 6 of 14, with the right sign in 10 of 11 changes over 0.1 eV. Lone atoms' binding, nearly all on metals, had a median error of 26% (0.53 eV; always guessing the measured median gives 15%), too strong in 21 of 26, with the right sign in 48 of 62 changes over 0.1 eV. Whether the flat cluster of six is the lower gave the observed wetting in 50 of 59 pairs, and wrongly said 'wets' in 9 and 'does not wet' in 0, while guessing that metals alone are wetted gets 50. No nitride, silica or passivated face was among these. A search of twice the effort from another seed, on 25 random pairs of this sort, ended over 0.1 eV lower for 8 of 129 structures and as much higher for 1 (by at most 1.2 eV, or 11% of that one's binding against free atoms). It found 6 forms that the first hadn't, and missed 3. With a denser mesh (and a metal one layer thicker) or a wider sheet, the binding per atom of 12 clusters of four against free atoms moved by at most 0.09 eV (2%). Heaped less flat moved by at most 0.11 eV (10% of its mean size), but for one case whose new search missed the lowest heap, by 2.0 eV.", "doubts": ["Some of these results are doubtful; see the notes after them."], "energies_eV": {"heaped less flat, for the whole cluster (positive if flat is lower)": {"r²SCAN+rVV10": -0.06, "PBEsol": 0.09, "rev-vdW-DF2": 0.01, "HSE06+D3(BJ)": 0.0}, "binding per atom, against lone adatoms": {"r²SCAN+rVV10": 0.3, "PBEsol": 0.25, "rev-vdW-DF2": 0.23, "HSE06+D3(BJ)": 0.21}, "binding of the last atom, against a lone adatom": {"r²SCAN+rVV10": 0.59, "PBEsol": 0.5, "rev-vdW-DF2": 0.47, "HSE06+D3(BJ)": 0.41}, "energy per atom over the bulk metal": {"r²SCAN+rVV10": 2.12, "PBEsol": 2.17, "rev-vdW-DF2": 1.89}, "binding per atom, against free atoms": {"r²SCAN+rVV10": 1.61, "PBEsol": 1.64, "rev-vdW-DF2": 1.46, "HSE06+D3(BJ)": 1.64}}, "agreement_on_the_sign": {"heaped less flat, for the whole cluster (positive if flat is lower)": "the methods disagree", "binding per atom, against lone adatoms": "all 3 methods agree"}, "structures_in_r²SCAN+rVV10": {"surface_cell_ang": [[12.58, 0.0], [-6.29, 10.89]], "flat": {"shape": "a line", "raised_atoms": 0, "distances_between_neighbours_ang": [2.7], "each_atom's_nearest_in_the_slab_ang": ["O 2.07", "O 2.11, H 2.28"], "heights_over_the_clean_slab's_highest_atom_but_H_ang": [2.08, 2.19], "largest_move_of_a_slab_atom_but_H_ang": 0.27, "bader_charge_e": 0.34, "atoms'_Hirshfeld_moments_muB": [-0.7, -0.8], "moment_of_the_cell_muB": -2.0, "highest_filled_and_lowest_empty_level_on_the_mesh_from_the_vacuum_eV": [-3.61, -2.56], "binding_within_the_cluster_lifted_off_and_frozen_eV": 1.63, "binding_of_that_frozen_cluster_to_the_slab_eV": 1.54, "distance_to_its_periodic_image_ang": 10.1, "atoms_from_its_middle_ang": ["Al -1.26 -0.47 -0.06", "Al 1.26 0.47 0.06"], "nearest_slab_atoms_ang": ["O -1.16 -0.46 -2.12", "O 1.79 -0.02 -1.93", "H 2.46 -0.62 -1.54", "H -0.49 0.25 -2.26", "H -2.72 1.33 -1.27", "H -3.58 -0.75 -1.28", "H -0.09 2.30 -1.27", "H 0.86 -2.20 -1.29", "H -1.63 -3.34 -1.28", "O -0.17 2.14 -2.22", "O 2.38 2.63 -2.16", "O -3.76 -0.93 -2.22", "O -2.86 1.52 -2.21"]}, "heaped": {"shape": "a line", "raised_atoms": 1, "distances_between_neighbours_ang": [2.57], "each_atom's_nearest_in_the_slab_ang": ["H 2.77, H 2.97", "O 1.91"], "heights_over_the_clean_slab's_highest_atom_but_H_ang": [3.51, 1.97], "largest_move_of_a_slab_atom_but_H_ang": 0.13, "bader_charge_e": 0.21, "atoms'_Hirshfeld_moments_muB": [0.8, 0.8], "moment_of_the_cell_muB": 2.0, "highest_filled_and_lowest_empty_level_on_the_mesh_from_the_vacuum_eV": [-4.08, -2.63], "binding_within_the_cluster_lifted_off_and_frozen_eV": 1.66, "binding_of_that_frozen_cluster_to_the_slab_eV": 1.57, "distance_to_its_periodic_image_ang": 10.9, "atoms_from_its_middle_ang": ["Al -0.85 0.59 0.77", "Al 0.85 -0.59 -0.77"], "nearest_slab_atoms_ang": ["O 1.02 -0.43 -2.66", "H 1.76 0.21 -2.80", "H -1.55 -0.59 -1.87", "H -0.57 1.40 -1.87", "H 3.05 -2.30 -1.88", "H 0.57 -3.37 -1.91", "O -1.63 -0.86 -2.80", "O 0.21 -3.07 -2.74", "Al 1.34 -2.00 -3.68", "O -0.72 1.57 -2.81"]}}, "states_in_HSE06+D3(BJ)": {"flat": {"moment_of_the_cell_muB": -2.0, "highest_filled_and_lowest_empty_level_on_the_mesh_from_the_vacuum_eV": [-3.74, -2.36]}, "heaped": {"moment_of_the_cell_muB": 2.0, "highest_filled_and_lowest_empty_level_on_the_mesh_from_the_vacuum_eV": [-4.14, -2.48]}, "clean slab": {"band_edges_from_the_vacuum_on_a_3x3_mesh_through_Gamma_eV": [-6.32, -0.63]}, "D3's_part_of_heaped_less_flat_which_can_jump_with_coordination_eV": 0.13}, "lone_adatom": {"binding_against_the_free_atom_eV": {"r²SCAN+rVV10": 1.32, "PBEsol": 1.38, "rev-vdW-DF2": 1.23, "HSE06+D3(BJ)": 1.44}, "in_r²SCAN+rVV10": {"each_atom's_nearest_in_the_slab_ang": ["O 1.96"], "heights_over_the_clean_slab's_highest_atom_but_H_ang": [1.98], "largest_move_of_a_slab_atom_but_H_ang": 0.11, "bader_charge_e": 0.26, "atoms'_Hirshfeld_moments_muB": [0.6], "moment_of_the_cell_muB": 1.0, "highest_filled_and_lowest_empty_level_on_the_mesh_from_the_vacuum_eV": [-3.02, -2.02]}}, "free_atom's_unpaired_electrons": {"r²SCAN+rVV10": 1.0, "PBEsol": 1.0, "rev-vdW-DF2": 1.0, "HSE06+D3(BJ)": 1.0}, "bulk_metal_cohesive_energy_eV": {"r²SCAN+rVV10": 3.74, "PBEsol": 3.81, "rev-vdW-DF2": 3.35}, "clean_slab_in_r²SCAN+rVV10": {"band_edges_from_the_vacuum_on_a_3x3_mesh_through_Gamma_eV": [-5.57, -0.57]}, "notes_on_the_results": {"doubts": ["The lone adatom is only metastable. A separate search found one that stretches or opens a bond of the surface, and is more strongly bound by 2.10 eV in r²SCAN+rVV10 (61% of its binding), 1.74 eV in PBEsol (56% of its binding) and 1.82 eV in rev-vdW-DF2 (60% of its binding)."]}, "run_times": ["relaxations with a learned potential, and not DFT, 6 runs (155 to 156 atoms): 1 to 12 s each on one shared H100.", "search for a cluster's structures on the learned potential PET-MAD-S v1.6.0, 2 runs (155 to 156 atoms): 449 to 774 s each on 8 vCPUs (AMD EPYC, Intel Xeon).", "search for a cluster's structures on the learned potential PET-OMat-S v1.0.0, 2 runs (155 to 156 atoms): 427 to 1,085 s each on 8 vCPUs (AMD EPYC).", "r²SCAN+rVV10 points of a first look at a cluster, in the DFT code, 10 runs (155 to 156 atoms): 81 to 339 s each on 8 vCPUs (AMD EPYC, Intel Xeon).", "r²SCAN+rVV10 points of a first look at a cluster (first steps chosen on PET-MAD-S v1.6.0, corrected to them), in the DFT code, 5 runs (155 to 156 atoms): 163 to 496 s each on 8 vCPUs (AMD EPYC, Intel Xeon).", "r²SCAN+rVV10 points of a first look at a cluster (first steps chosen on PET-OMat-S v1.0.0, corrected to them), in the DFT code, 10 runs (155 to 156 atoms): 150 to 715 s each on 8 vCPUs (AMD EPYC, AMD EPYC 9755, Intel Xeon).", "r²SCAN+rVV10 points that relax a cluster, in the DFT code, 8 runs (155 to 156 atoms): 49 to 206 s each on 8 vCPUs (AMD EPYC, Intel Xeon).", "r²SCAN+rVV10 points that relax a cluster (first steps chosen on PET-MAD-S v1.6.0, corrected to them), in the DFT code, 3 runs (155 to 156 atoms): 341 to 680 s each on 8 vCPUs (AMD EPYC).", "r²SCAN+rVV10 points that relax a cluster, with the search for lower states, in the DFT code, 3 runs (156 atoms): 495 to 1,571 s each on 16 vCPUs (AMD EPYC, Intel Xeon, Intel Xeon 6975P-C).", "PBEsol points that relax a cluster, with the search for lower states, in the DFT code, 2 runs (156 atoms): 800 to 1,399 s each on 16 vCPUs (AMD EPYC, Intel Xeon).", "rev-vdW-DF2 points that relax a cluster, with the search for lower states, in the DFT code, 2 runs (156 atoms): 448 to 956 s each on 16 vCPUs (AMD EPYC, Intel Xeon).", "HSE06+D3(BJ) single point of a cluster on its slab, with the search for lower states, in the DFT code, 3 runs (155 to 156 atoms): 1,385 to 3,587 s each on 32 vCPUs (AMD EPYC, AMD EPYC 9755, Intel Xeon).", "r²SCAN+rVV10 single points of a cluster lifted off its slab, with the search for lower states, in the DFT code, 2 runs (2 atoms): 140 to 350 s each on 8 vCPUs (AMD EPYC 9755).", "r²SCAN+rVV10 relaxation of a clean slab (154 atoms): 156 s on 16 vCPUs (AMD EPYC).", "test of whether clusters break a slab's bonds, on the learned potential PET-MAD-S v1.6.0 (158 atoms): 312 s on 4 vCPUs (Intel Xeon).", "test of whether clusters break a slab's bonds, on the learned potential PET-OMat-S v1.0.0 (158 atoms): 405 s on 4 vCPUs (Intel Xeon).", "drawing of a cluster's random starts, 14 runs (155 to 160 atoms): 1 to 3 s each on 4 vCPUs (AMD EPYC, Intel Xeon).", "r²SCAN+rVV10 points that relax a cluster, with the search for lower states (first steps chosen on PET-MAD-S v1.6.0, corrected to them), in the DFT code (155 atoms): 489 s on 16 vCPUs (Intel Xeon).", "PBEsol relaxation of a clean slab, 2 runs (154 atoms): 37 to 89 s each on 16 vCPUs (AMD EPYC).", "PBEsol points that relax a cluster, with the search for lower states (first steps chosen on PET-MAD-S v1.6.0, corrected to them), in the DFT code (155 atoms): 362 s on 16 vCPUs (Intel Xeon 6975P-C).", "rev-vdW-DF2 relaxation of a clean slab, 2 runs (154 atoms): 47 to 117 s each on 16 vCPUs (AMD EPYC).", "rev-vdW-DF2 points that relax a cluster, with the search for lower states (first steps chosen on PET-MAD-S v1.6.0, corrected to them), in the DFT code (155 atoms): 444 s on 16 vCPUs (Intel Xeon 6975P-C).", "r²SCAN+rVV10 single point of a clean slab, with the search for lower states, in the DFT code (154 atoms): 119 s on 16 vCPUs (AMD EPYC).", "r²SCAN+rVV10 states of a free atom in the DFT code (1 atoms): 332 s on 8 vCPUs (AMD EPYC).", "r²SCAN+rVV10 relaxation of a bulk metal in the DFT code (1 atoms): 8 s on 8 vCPUs (AMD EPYC).", "r²SCAN+rVV10 single point of a clean slab, for its band edges, in the DFT code (154 atoms): 10 s on one H200.", "PBEsol single point of a clean slab, with the search for lower states, in the DFT code (154 atoms): 77 s on 16 vCPUs (AMD EPYC).", "PBEsol states of a free atom in the DFT code (1 atoms): 78 s on 8 vCPUs (AMD EPYC).", "PBEsol relaxation of a bulk metal in the DFT code (1 atoms): 6 s on 8 vCPUs (AMD EPYC).", "rev-vdW-DF2 single point of a clean slab, with the search for lower states, in the DFT code (154 atoms): 87 s on 16 vCPUs (AMD EPYC).", "rev-vdW-DF2 states of a free atom in the DFT code (1 atoms): 164 s on 8 vCPUs (AMD EPYC).", "rev-vdW-DF2 relaxation of a bulk metal in the DFT code (1 atoms): 9 s on 8 vCPUs (AMD EPYC).", "HSE06+D3(BJ) single point of a clean slab, with the search for lower states, in the DFT code (154 atoms): 43 s on one H200.", "HSE06+D3(BJ) states of a free atom in the DFT code (1 atoms): 80 s on 8 vCPUs (AMD EPYC).", "HSE06+D3(BJ) single point of a clean slab, for its band edges, in the DFT code (154 atoms): 13 s on one H100."]}